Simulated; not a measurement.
{"material": "Pm-3m Rb₃AuO(110) on Pbam Bi₂Al₄O₉(010)", "family": "junctions of semiconductors and insulators", "design": {"substrate": "Bi2Al4O9", "film": "Rb3AuO", "fit": 1}, "method": "One abrupt interface between two stoichiometric slabs in vacuum, at 0 K, with the film strained to the substrate. Indices are on the axes of each space group's standard setting. Each crystal was relaxed beforehand in r²SCAN+rVV10 in VASP. The learned potential PET-MAD ranked its faces and endings, and with D3 chose the arrangement, and but for magnetic metals and some other magnets set the film's thinning and inner displacements and each slab's far face, which DFT holds as they are. r²SCAN+rVV10 in our DFT code (PAW, 480 eV, dipole correction) relaxed up to 6 Å on each side of the interface, and the same atoms of each slab alone, for up to three pairs of endings. The values are those of the pair with the highest work of separation less the cost of its two cuts, which is the potential's less what the bare slabs gain in DFT. Band edges are those of the unstrained bulk crystals in HSE06, plus any spin–orbit shift from r²SCAN in VASP, lined up by the atoms' potentials in each slab's middle, and followed to the interface along any field there.", "check_against_measurements": {"summary": "The valence offsets were compared with published measurements on 103 pairs, whatever face was measured, and the conduction offsets on 40, many of them derived from measured gaps. They were 0.91 and 0.93 eV off (root mean square). Half of the valence offsets were within 0.38 eV, but 19 missed by over 1 eV, and the worst by 3.9 eV. Sorted afterwards, those with a face that is said to be made neutral by a partly filled plane, or with a warning of a field, did no better than predicting no change, and those with a gap of over 6 eV were about 1.2 eV off. The work and the dipole are unchecked. About a fifth of the library was added after this comparison: most of its magnets, ordered alloys and semimetals, every crystal of over 24 atoms, and those with Pr, Nd or a noble gas.", "properties": {"valence offset": {"bar": "missed, with a mean error in a change of 0.92 eV, against a bar of 0.35 and 1.76 for predicting no change", "least_change_taken_as_resolved": "0.95 eV"}, "conduction offset": {"bar": "missed, with a mean error in a change of 0.70 eV, against a bar of 0.35 and 1.42 for predicting no change", "least_change_taken_as_resolved": "0.95 eV"}}}, "warnings": ["Only those faces of Bi₂Al₄O₉ that have small cells were tried, so it may have one of lower energy.", "Nothing tests how far the two crystals would react in time, or whether this interface could be grown. Other faces, endings or oxygen contents can give very different values."], "caution": "Some of these results are doubtful; see the notes after them.", "substrate": {"formula": "Bi2Al4O9", "space_group": "Pbam", "lattice_lengths_A": [7.695, 8.102, 5.677], "face": "(010)", "cells_in_the_ending": 1, "outer_planes_before_relaxing": "Bi, O₂ at 0.3 Å, Al at 1.4 Å, O₂ at 2.1 Å", "on_the_relaxed_bare_face": "each element's outermost atom lies at a depth of 0.0 Å for Bi, 0.3 Å for O and 1.5 Å for Al", "hse06_gap_eV": 3.86, "r2scan_rvv10_gap_without_spin_orbit_coupling_eV": 3.17, "spin_orbit_coupling_included": true, "bare_ionisation_energy_eV": 6.43, "bare_electron_affinity_eV": 2.57}, "film": {"formula": "Rb3AuO", "space_group": "Pm-3m", "lattice_lengths_A": [5.462, 5.462, 5.462], "face": "(110)", "cells_in_the_ending": 1, "outer_planes_before_relaxing": "Rb, RbAuO at 1.9 Å (the cut goes through a plane of Rb₂, and leaves it partly filled, with Rb)", "on_the_relaxed_bare_face": "each element's outermost atom lies at a depth of 0.0 Å for Rb, 1.5 Å for O and 1.7 Å for Au", "note": "The lattice lengths are the unstrained crystal's, and the bare levels the strained film's.", "hse06_gap_eV": 0.97, "r2scan_rvv10_gap_without_spin_orbit_coupling_eV": 0.21, "spin_orbit_coupling_included": true, "bare_ionisation_energy_eV": 2.01, "bare_electron_affinity_eV": 1.04}, "fit": "1 cell of Rb₃AuO(110) on 1 of Bi₂Al₄O₉(010), with [001] along [001], in 43.7 Å² and 105 atoms; the film is strained by +3.9% and −0.4% in the plane and −0.5% along its normal", "values": {"valence_offset_eV": 2.53, "conduction_offset_eV": -0.35, "work_of_separation_J_per_m2": 1.4, "shortest_distance_across_A": 2.07, "interface_dipole_eV": -1.89, "alignment": "straddling (type I), with the lower conduction edge in Rb₃AuO and the higher valence edge in Rb₃AuO"}, "standard_errors": {}, "definitions": {"valence_offset_eV": "The film's valence edge less the substrate's.", "conduction_offset_eV": "The film's conduction edge less the substrate's.", "work_of_separation_J_per_m2": "The energy to part the interface into two relaxed slabs, with the film still strained.", "shortest_distance_across_A": "The shortest distance between an atom of the substrate and one of the film.", "interface_dipole_eV": "How far joining raises the film's levels against the substrate's, from where a common vacuum level puts them."}, "search": ["the learned potential PET-MAD, with D3's dispersion, relaxed 32 placings, and has a work of separation of 1.42 J/m² for this one", "Bi₂Al₄O₉ ends, before relaxing and in one cell of its face, in Bi, O₂ at 0.3 Å, Al at 1.4 Å, O₂ at 2.1 Å", "Rb₃AuO ends, before relaxing and in one cell of its face, in Rb, RbAuO at 1.9 Å (the cut goes through a plane of Rb₂, and leaves it partly filled, with Rb)"], "other_endings": [], "bonding": "shortest distance across 2.07 Å (O–Bi, the film's atom first); contacts within 1.17 times their covalent radii and 0.7 Å of both atoms' shortest: O–Bi 2.3 per nm² at 2.07 Å, Rb–O 11.4 per nm² at 2.72–2.96 Å", "structure": {"cell_A": [[5.677, 0.0, 0.0], [0.0, 7.695, 0.0], [0.0, 0.0, 57.6]], "symbols": "Bi O O Al O O Al Al O O O Al Bi O O O O Bi Al O O Al Al O O O Al Bi O O O O Bi Al O O Al Al O O O Al Bi O O O O Bi Al O O Al Al O O O Al Bi O O O O Bi Al O O Al Al O O O Al O O Bi Rb Rb Au O Rb Rb Rb Au O Rb Rb Rb Au O Rb Rb Rb Au O Rb Rb Rb Au O Rb Rb Rb Au O Rb", "substrate_atoms": 75, "positions_from_the_learned_potential_A": [[5.57, 1.95, 6.69], [1.67, 2.85, 6.94], [4.44, 3.17, 7.87], [2.82, 2.62, 8.23], [2.89, 0.83, 8.51], [0.07, 0.73, 8.45], [4.26, 7.64, 9.39], [1.49, 7.62, 9.38], [2.35, 3.44, 9.7], [0.03, 6.53, 9.84], [2.86, 6.43, 9.76], [2.77, 4.88, 10.6], [0.13, 2.69, 10.58], [1.45, 0.92, 10.93], [4.27, 0.93, 10.93], [4.23, 4.78, 11.62], [1.39, 4.86, 11.71], [5.62, 6.42, 11.98], [2.87, 1.15, 12.01], [2.83, 2.78, 12.64], [0.0, 2.75, 12.77], [1.48, 3.85, 13.32], [4.2, 3.85, 13.32], [2.84, 0.0, 13.32], [0.0, 4.95, 13.88], [2.84, 4.91, 14.03], [2.84, 6.55, 14.64], [0.0, 1.28, 14.66], [1.42, 2.87, 14.99], [4.26, 2.87, 14.99], [4.26, 6.72, 15.71], [1.42, 6.72, 15.71], [0.0, 5.13, 16.04], [2.84, 2.7, 16.06], [2.84, 1.06, 16.67], [0.0, 1.1, 16.82], [4.2, 0.0, 17.38], [1.48, 0.0, 17.38], [2.84, 3.85, 17.38], [0.0, 6.59, 17.93], [2.84, 6.64, 18.08], [2.84, 4.99, 18.69], [0.0, 2.56, 18.71], [1.42, 0.97, 19.05], [4.26, 0.97, 19.05], [4.26, 4.82, 19.76], [1.42, 4.82, 19.76], [0.0, 6.41, 20.09], [2.84, 1.14, 20.11], [2.84, 2.79, 20.72], [0.0, 2.75, 20.87], [1.48, 3.85, 21.43], [4.2, 3.85, 21.43], [2.84, 0.0, 21.43], [5.67, 4.94, 22.02], [2.84, 4.89, 22.12], [2.82, 6.52, 22.69], [0.02, 1.32, 22.79], [1.44, 2.89, 23.12], [4.26, 2.86, 23.09], [4.23, 6.73, 23.77], [1.43, 6.72, 23.78], [5.63, 5.08, 24.2], [2.87, 2.78, 24.19], [2.83, 1.19, 24.99], [5.67, 1.17, 24.99], [4.22, 7.66, 25.34], [1.42, 7.65, 25.35], [3.02, 4.14, 25.25], [5.65, 6.73, 26.07], [2.82, 6.83, 26.27], [2.87, 5.09, 26.7], [4.2, 4.75, 27.79], [1.46, 4.63, 27.64], [0.08, 5.9, 28.52], [0.08, 6.54, 50.91], [2.94, 1.31, 49.44], [2.93, 5.13, 49.21], [0.09, 0.86, 49.43], [0.09, 3.17, 47.87], [0.11, 7.02, 47.21], [2.94, 4.78, 45.63], [2.94, 0.93, 45.63], [0.1, 4.78, 45.63], [0.1, 6.7, 43.71], [0.1, 2.85, 43.71], [2.94, 0.93, 41.79], [2.94, 4.78, 41.79], [0.1, 0.93, 41.79], [0.1, 2.85, 39.86], [0.1, 6.7, 39.86], [2.94, 4.78, 37.94], [2.94, 0.93, 37.94], [0.1, 4.78, 37.94], [0.1, 6.7, 36.02], [0.1, 2.85, 36.02], [2.94, 0.93, 34.1], [2.94, 4.78, 34.1], [0.1, 0.93, 34.1], [0.1, 2.67, 32.02], [0.11, 6.67, 32.21], [2.9, 4.27, 30.16], [2.98, 0.72, 30.56], [0.08, 4.75, 30.26], [5.54, 2.4, 27.59]], "relaxed_positions_A": [[5.57, 1.95, 6.69], [1.67, 2.85, 6.94], [4.44, 3.17, 7.87], [2.82, 2.62, 8.23], [2.89, 0.83, 8.51], [0.07, 0.73, 8.45], [4.26, 7.64, 9.39], [1.49, 7.62, 9.38], [2.35, 3.44, 9.7], [0.03, 6.53, 9.84], [2.86, 6.43, 9.76], [2.77, 4.88, 10.6], [0.13, 2.69, 10.58], [1.45, 0.92, 10.93], [4.27, 0.93, 10.93], [4.23, 4.78, 11.62], [1.39, 4.86, 11.71], [5.62, 6.42, 11.98], [2.87, 1.15, 12.01], [2.83, 2.78, 12.64], [0.0, 2.75, 12.77], [1.48, 3.85, 13.32], [4.2, 3.85, 13.32], [2.84, 0.0, 13.32], [0.0, 4.95, 13.88], [2.84, 4.91, 14.03], [2.84, 6.55, 14.64], [0.0, 1.28, 14.66], [1.42, 2.87, 14.99], [4.26, 2.87, 14.99], [4.26, 6.72, 15.71], [1.42, 6.72, 15.71], [0.0, 5.13, 16.04], [2.84, 2.7, 16.06], [2.84, 1.06, 16.67], [0.0, 1.1, 16.82], [4.2, 0.0, 17.38], [1.48, 0.0, 17.38], [2.84, 3.85, 17.38], [0.0, 6.59, 17.93], [2.84, 6.64, 18.08], [2.84, 4.99, 18.69], [0.0, 2.56, 18.71], [1.42, 0.97, 19.05], [4.26, 0.97, 19.05], [4.26, 4.82, 19.76], [1.42, 4.82, 19.76], [0.0, 6.41, 20.09], [2.84, 1.14, 20.11], [2.84, 2.79, 20.72], [0.0, 2.75, 20.87], [1.48, 3.85, 21.43], [4.2, 3.85, 21.43], [2.84, 0.0, 21.43], [5.67, 4.95, 22.02], [2.84, 4.9, 22.11], [2.82, 6.53, 22.7], [0.03, 1.33, 22.81], [1.44, 2.89, 23.12], [4.26, 2.86, 23.08], [4.23, 6.75, 23.78], [1.42, 6.74, 23.78], [5.62, 5.11, 24.21], [2.87, 2.8, 24.19], [2.83, 1.2, 24.99], [5.67, 1.19, 25.01], [4.22, 7.68, 25.35], [1.43, 7.66, 25.36], [3.03, 4.18, 25.21], [5.65, 6.73, 26.06], [2.83, 6.85, 26.27], [2.87, 5.1, 26.69], [4.2, 4.73, 27.77], [1.46, 4.63, 27.6], [0.07, 5.87, 28.53], [0.08, 6.46, 50.85], [2.93, 1.23, 49.39], [2.92, 5.05, 49.15], [0.09, 0.78, 49.37], [0.09, 3.1, 47.81], [0.1, 6.94, 47.16], [2.93, 4.7, 45.57], [2.93, 0.85, 45.57], [0.1, 4.7, 45.57], [0.1, 6.62, 43.65], [0.1, 2.77, 43.65], [2.93, 0.85, 41.73], [2.93, 4.7, 41.73], [0.1, 0.85, 41.73], [0.1, 2.77, 39.81], [0.1, 6.62, 39.81], [2.93, 4.7, 37.88], [2.93, 0.85, 37.88], [0.1, 4.7, 37.88], [0.1, 6.62, 35.96], [0.1, 2.77, 35.96], [2.93, 0.85, 34.04], [2.93, 4.7, 34.04], [0.1, 0.85, 34.04], [0.09, 2.54, 31.97], [0.1, 6.54, 32.24], [2.89, 4.21, 30.15], [2.96, 0.61, 30.48], [0.09, 4.65, 30.21], [5.6, 2.39, 27.71]], "largest_force_eV_per_A": 0.052}, "notes_on_the_results": {"warnings": ["Rb₃AuO's bare levels, and so the dipole, are those of its partly filled plane, and may be far from a real surface's. So may the line-up, where the crystals hardly bond."]}, "run_times": ["structure search with the learned potential PET-MAD and D3 (105 atoms): 290 s on 16 vCPUs (Intel Xeon).", "r²SCAN+rVV10 potentials and edges of a bulk crystal in our DFT code, 2 runs (5 to 30 atoms): 7 to 10 s each on 16 vCPUs (AMD EPYC, Intel Xeon).", "HSE06 band edges of a bulk crystal in our DFT code (30 atoms): 16 s on 60 vCPUs (AMD EPYC).", "HSE06 band edges of a bulk crystal in our DFT code (5 atoms): 9 s on 16 vCPUs (AMD EPYC).", "r²SCAN+rVV10 relaxation of a slab in our DFT code, 3 runs (30 to 105 atoms): 50 to 452 s each on 16 vCPUs (Intel Xeon).", "r²SCAN+rVV10 single point of a slab in our DFT code, 3 runs (30 to 105 atoms): 26 to 209 s each on 16 vCPUs (AMD EPYC, Intel Xeon)."]}